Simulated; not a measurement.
{"series": "Ta clusters on bare InP(110)", "what_changes": "the number of atoms", "about": "These values are gathered from the members' own records, and the series may have further members that aren't given here. A pair of members is compared in the methods that have both. The methods disagree on it if two put it in opposite orders, each by more than any stated margin, and it's otherwise too close to tell if one is within that margin. Signs are counted likewise. A percentage is null where the mean size is within the margin. Agreement between methods doesn't show that they're right.", "quantities": [{"quantity": "energy per atom over the bulk metal, in eV", "methods_and_checks": ["Slab DFT in our DFT code, on the lowest flat and heaped clusters that a search with learned potentials and DFT found. Each semilocal method relaxed those, and any hybrid's or VASP's values are single points. A positive binding is a gain. One that breaks or much stretches a bond of the slab counts as reacted, and is used only where no other was found, or where most clusters react. A cluster is heaped if an atom sits on top of others, or stands over 1.2 Å above one and clearly further from the slab, so an upright one counts. Any other is called flat, and can be tilted, puckered or even three-dimensional. Either may be a saddle. This method missed our own marks against measurements. In r²SCAN+rVV10, dimers' binding on metals had a median error of 47% (0.09 eV; always guessing the measured median gives 34%), too strong in 6 of 14, with the right sign in 10 of 11 changes over 0.1 eV. Lone atoms' binding, nearly all on metals, had a median error of 26% (0.53 eV; always guessing the measured median gives 15%), too strong in 21 of 26, with the right sign in 48 of 62 changes over 0.1 eV. Whether the flat cluster of six is the lower gave the observed wetting in 50 of 59 pairs, and wrongly said 'wets' in 9 and 'does not wet' in 0, while guessing that metals alone are wetted gets 50. No nitride, silica or passivated face was among these. The search can miss a form's lowest cluster, and the slab, its mesh or a sheet's cell can be too small. A search of twice the effort from another seed, on 25 random pairs whose surface mostly stays intact, ended over 0.1 eV lower for 8 of 129 structures and as much higher for 1 (by at most 1.2 eV, or 11% of that one's binding against free atoms). It found 6 forms that the first hadn't, and missed 3. With a denser mesh (and a metal one layer thicker) or a wider sheet, the binding per atom of 12 clusters of four against free atoms moved by at most 0.09 eV (2%). Heaped less flat moved by at most 0.11 eV (10% of its mean size), but for one case whose new search missed the lowest heap, by 2.0 eV."], "members": [{"member": "2 atoms", "note": "In rev-vdW-DF2 its lone adatom is another, from a wider search. The surface reacts, and a lower structure may well have been missed.", "r²SCAN+rVV10": 1.61, "PBEsol": 1.45, "rev-vdW-DF2": 1.35}, {"member": "3 atoms", "note": "In rev-vdW-DF2 its lone adatom is another, from a wider search. The surface reacts, and a lower structure may well have been missed.", "r²SCAN+rVV10": 0.89, "PBEsol": 0.76, "rev-vdW-DF2": 0.67}], "agreement": {"margin": 0.04, "all methods": {"on_each_member's_sign": {"agree": 2, "disagree": 0}, "on_each_pair's_order": {"agree": 1, "disagree": 0}}, "PBEsol against r²SCAN+rVV10": {"on_each_member's_sign": {"agree": 2, "disagree": 0}, "on_each_pair's_order": {"agree": 1, "disagree": 0}, "mean_difference": -0.145, "mean_absolute_difference_as_percent_of_the_mean_size": 11.6, "mean_absolute_difference_in_changes_between_members_as_percent_of_their_mean_size": 4.2}, "rev-vdW-DF2 against r²SCAN+rVV10": {"on_each_member's_sign": {"agree": 2, "disagree": 0}, "on_each_pair's_order": {"agree": 1, "disagree": 0}, "mean_difference": -0.24, "mean_absolute_difference_as_percent_of_the_mean_size": 19.2, "mean_absolute_difference_in_changes_between_members_as_percent_of_their_mean_size": 5.6}}}]}